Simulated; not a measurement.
{"formula": "Mg4B6O13", "space_group": "I-43m", "property": "surface energy and band edges", "of": {"face": "(2 1 1)", "terminations": ["half a plane of O, with O at 0.33 Å beneath it as cut", "half a plane of O, with 2 B at 0.59 Å beneath it as cut"]}, "method": {"name": "r²SCAN on a slab", "program": "dft"}, "notes": ["The cut leaves half of one plane on each side, and a face that ends in a whole plane can have very different values.", "The cut breaks 7.3 Mg–O (1.96 to 2.01 Å) and 5.8 B–O (1.47 Å) bonds per nm², for the two new faces together.", "The slab's two sides differ, so its energy and stress are their means, and any pair of numbers is in the order of the terminations.", "The slab is bare and stoichiometric. A learned potential (PET-OMat) chose its cut.", "The remaining notes are on the crystal's structure and ground state.", "The gap in r²SCAN is typically 20 to 30% too narrow, by our tests."], "caution": "Some of these results are doubtful; see the notes after them.", "structure": {"cell": {"a": 7.48}, "sites": [["Mg", "8c", 0.1552, 0.1552, 0.1552], ["B", "12d", 0.25, 0.5, 0], ["O", "2a", 0, 0, 0], ["O", "24g", 0.1408, 0.1408, 0.4164]], "relaxed_in": "r²SCAN", "starting_structure": "a guess, made by putting other elements into another crystal's structure, and relaxing or resizing it with learned potentials", "slab": {"atoms": 138, "thickness_A": 18.3, "surface_cell": {"a": 6.48, "b": 10.58, "gamma": 90.0}}}, "values": {"mean_surface_energy_J_per_m2": null, "ionisation_energy_eV": null, "electron_affinity_eV": null}, "ground_state": {"method": "r²SCAN", "program": "dft", "energy_above_hull_meV_per_atom": 19, "magnetic_order": "none"}, "notes_on_the_results": {"notes": ["As cut, the slab has an electric field inside, from a polar cut or from charge that passes between its sides, and it wasn't relaxed. Another termination of this face needn't have one. Such a field tilts a slab's levels, and makes its energy depend on its thickness. So its figures are unreliable, and none is given as a value."], "on_the_method": {"known_error": "None applies, since it gives no value."}}, "run_times": {"this_property": ["The learned potential PET-OMat, first guess at the structure, which DFT may not use (23 atoms): 14 s on 4 vCPUs (AMD EPYC).", "The learned potential PET-OMat, screening and relaxations of candidate slabs, 5 runs: from 89 s (at most 128 atoms, 1 face) to 6.8 min (at most 128 atoms, 5 faces) on 16 vCPUs, summing to 16 min.", "r²SCAN relaxation in a fixed cell, 4 runs (9 k-points, cell with vacuum): from 19 s (46 atoms, 7 steps) to 1.9 min (115 atoms, 8 steps) on 16 vCPUs, summing to 3.5 min.", "r²SCAN single point, 15 runs: from 16 s (69 atoms, 9 k-points, cell with vacuum) to 8.0 min (184 atoms, 40 k-points, cell with vacuum) on 16 vCPUs (AMD EPYC), summing to 34 min.", "r²SCAN single point, 5 runs: from 12 s (23 atoms, 64 k-points) to 55 s (23 atoms, 66 k-points) on 4 vCPUs, summing to 2.0 min.", "r²SCAN single point with band energies, 2 runs (cell with vacuum): 39 s (69 atoms, 16 k-points, bands at 20 k-points) and 83 s (115 atoms, 9 k-points, bands at 16 k-points) on 16 vCPUs (AMD EPYC).", "r²SCAN single point with band energies, 2 runs (23 atoms, bands at 1 k-point): 5 s (3×3×3 k-mesh) and 6 s (32 k-points) on 4 vCPUs (AMD EPYC).", "HSE06 single point with band energies (23 atoms, 3×3×3 k-mesh, bands at 1 k-point): 11 s on 16 vCPUs (AMD EPYC).", "HSE06 single point (46 atoms, 4 k-points, cell with vacuum): 27 s on 16 vCPUs (AMD EPYC).", "Together these used 15 vCPU-hours.", "These runs were for 6 cuts of its faces together."]}}